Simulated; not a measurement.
{"formula": "Ce2PO2", "space_group": "P-3m1", "property": "plasma frequency and Fermi velocity", "method": {"name": "r²SCAN", "program": "The DFT code and BoltzTraP2 26.3.1", "known_error": "In our tests on 28 metals, its plasma frequencies missed the measured ones by 13% in the median and were mostly too high, most of all in the magnets Fe and FeSn, at 1.7 and 2.6 times the measured."}, "notes": ["BoltzTraP2 interpolated the bands from 356 irreducible k-points. The sums over the Fermi surface are at 300 K, without spin–orbit coupling. The plasma frequency is Drude's, unscreened. All electrons are taken to have one mean free path λ, which isn't calculated. Correlations that make electrons heavier are left out.", "These are the figures of the magnetic order that is given, and can change much with that order.", "Where Ce's 4f states lie at the Fermi level, their correlation can make the real velocity and plasma frequency far lower.", "The remaining notes are on the crystal's structure and ground state.", "r²SCAN leaves the 4f electron of trivalent Ce at the Fermi level, which can make an insulator a metal. A partly filled 4f shell has several states in r²SCAN, and a calculation can end in one that is up to 0.1 eV per atom above the lowest.", "Without a U, r²SCAN can turn an insulating oxide or halide with moments into a metal.", "r²SCAN can give a metal moments that are too large, or that the real one lacks, and can choose the wrong order."], "caution": "Some of these results are doubtful; see the notes after them.", "structure": {"cell": {"a": 3.95, "c": 6.781}, "sites": [["Ce", "2d", "1/3", "2/3", 0.2756], ["P", "1a", 0, 0, 0], ["O", "2d", "1/3", "2/3", 0.6234]], "relaxed_in": "r²SCAN", "starting_structure": "a guess, made by putting other elements into another crystal's structure, and relaxing or resizing it with learned potentials"}, "values": {"plasma_frequency_eV": 0.52, "rms_fermi_velocity_1e5_m_per_s": 0.42, "resistivity_times_mean_free_path_1e-16_ohm_m2": 79.1, "lowest_plasma_frequency_eV": 0.05, "highest_plasma_frequency_eV": 0.64, "resistivity_times_mean_free_path_along_best_axis_1e-16_ohm_m2": 52.9, "resistivity_times_mean_free_path_along_worst_axis_1e-16_ohm_m2": null}, "ground_state": {"method": "r²SCAN", "program": "dft", "energy_above_hull_meV_per_atom": 0, "magnetic_order": "antiferromagnetic", "kind_of_order_is_decided_in_this_method": false}, "notes_on_the_results": {"notes": ["The plasma frequency is 0.64 eV in the ab plane and 0.05 along c, with a root mean square of 0.52. On their own k-mesh, these sums have 1.10 states per eV and atom at the Fermi level.", "The resistivity times λ is 52.9 × 10⁻¹⁶ Ω m² in the ab plane and 7100 along c, with a harmonic mean of 79.1. A product of over 999 isn't given as a value, since it is only rough, and the k-mesh's noise can make it far too low.", "A plasma frequency under 0.2 eV may be mostly the k-mesh's noise.", "The remaining notes are on the crystal's structure and ground state.", "The magnetic order is undecided, since the lowest states are too close to rank with confidence."]}, "run_times": {"this_property": ["r²SCAN single point with band energies, 5 runs (10 atoms, 676 k-points, spin-polarised): from 21 s (bands at 147 k-points) to 57 s (bands at 320 k-points) on 16 vCPUs (Intel Xeon), summing to 2.9 min.", "BoltzTraP2, band interpolation and Boltzmann transport, 3 runs (10 atoms, 8 bands): from 3 s (69 irreducible k-points) to 5 s (356 irreducible k-points) on 4 vCPUs (AMD EPYC), summing to 11 s.", "Together these used 46 vCPU-minutes."]}}